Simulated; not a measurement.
{"material": "Fd-3m MgAl₂O₄(100) on I-42d MgGeP₂(001)", "family": "junctions of semiconductors and insulators", "design": {"substrate": "MgGeP2", "film": "MgAl2O4", "fit": 1}, "method": "One abrupt interface between two stoichiometric slabs in vacuum, at 0 K, with the film strained to the substrate. Indices are on the axes of each space group's standard setting. Each crystal was relaxed beforehand in r²SCAN+rVV10 in VASP. The learned potential PET-MAD ranked its faces and endings, and with D3 chose the arrangement, and but for magnetic metals and some other magnets set the film's thinning and inner displacements and each slab's far face, which DFT holds as they are. r²SCAN+rVV10 in our DFT code (PAW, 480 eV, dipole correction) relaxed up to 6 Å on each side of the interface, and the same atoms of each slab alone, for up to three pairs of endings. The values are those of the pair with the highest work of separation less the cost of its two cuts, which is the potential's less what the bare slabs gain in DFT. That pair's bare substrate is then looked up in a table, made once beforehand, of the slabs that this library's calculations relaxed for the same cut of that face. The lowest in the same cell and on the same k-mesh is taken, unless one on another mesh, or in a smaller cell that tiles this one, is clearly lower. Any with more paired anions is passed over. The table's slab is run as it stands, in this cell and on this k-mesh, and here it's 0.22 J/m² lower than the search's own. So the work of separation, the substrate's bare levels and the dipole are that slab's. The field that carries the joined cell's band edges to the interface is still fitted with the search's own slab. That pair's bare film is then compared, by its shape, with a table, made once beforehand, of the substrates that this library's calculations relaxed for the same cut of its face. Here the most like of them lies clearly above the lowest in a cell that tiles this one, of those with no more paired anions. So the film is also started from that lowest slab, strained to fit, and relaxed and run in the same way as the search's. It ends 0.82 J/m² lower, so the work of separation, the film's bare levels and the dipole are that film's. The field that carries the film's band edges to the interface in the joined cell is still fitted with the search's own film. Band edges are those of the unstrained bulk crystals in HSE06, plus any spin–orbit shift, lined up by the atoms' potentials in each slab's middle, and followed to the interface along any field there. The spin–orbit shifts of MgGeP₂ are from r²SCAN in VASP.", "check_against_measurements": {"summary": "The valence offsets were compared with published measurements on 103 pairs, whatever face was measured, and the conduction offsets on 40, many of them derived from measured gaps. They were 0.91 and 0.93 eV off (root mean square). Half of the valence offsets were within 0.38 eV, but 19 missed by over 1 eV, and the worst by 3.9 eV. Sorted afterwards, those with a face that is said to be made neutral by a partly filled plane, or with a warning of a field, did no better than predicting no change, and those with a gap of over 6 eV were about 1.2 eV off. The work and the dipole are unchecked. About a fifth of the library was added after this comparison: most of its magnets, ordered alloys and semimetals, every crystal of over 24 atoms, and those with Pr, Nd or a noble gas.", "properties": {"valence offset": {"bar": "missed, with a mean error in a change of 0.92 eV, against a bar of 0.35 and 1.76 for predicting no change", "least_change_taken_as_resolved": "0.95 eV"}, "conduction offset": {"bar": "missed, with a mean error in a change of 0.70 eV, against a bar of 0.35 and 1.42 for predicting no change", "least_change_taken_as_resolved": "0.95 eV"}}}, "known_limit": "Our DFT code often warns that a k-mesh, which is shifted off Γ, lacks the crystal's symmetry. For 107 bulk crystals with that warning, the HSE06 gaps were within 0.1 eV of VASP's. Its effect on the slabs is untested.", "warnings": ["Nothing tests how far the two crystals would react in time, or whether this interface could be grown. Other faces, endings or oxygen contents can give very different values."], "caution": "Some of these results are doubtful; see the notes after them.", "substrate": {"formula": "MgGeP2", "space_group": "I-42d", "lattice_lengths_A": [5.746, 5.746, 10.588], "face": "(001)", "cells_in_the_ending": 1, "outer_planes_before_relaxing": "P, MgGe at 1.3 Å, P₂ at 2.6 Å (the cut goes through a plane of P₂, and leaves it partly filled, with P)", "on_the_relaxed_bare_face": "each element's outermost atom lies at a depth of 0.0 Å for P, 0.9 Å for Ge and 1.0 Å for Mg", "hse06_gap_eV": 2.09, "r2scan_rvv10_gap_without_spin_orbit_coupling_eV": 1.67, "spin_orbit_coupling_included": true, "bare_ionisation_energy_eV": null, "bare_electron_affinity_eV": null}, "film": {"formula": "MgAl2O4", "space_group": "Fd-3m", "lattice_lengths_A": [8.062, 8.062, 8.062], "face": "(100)", "cells_in_the_ending": 1, "outer_planes_before_relaxing": "AlO₂, Mg at 1.1 Å, Al₂O₄ at 2.1 Å (the cut goes through a plane of Al₂O₄, and leaves it partly filled, with AlO₂)", "on_the_relaxed_bare_face": "each element's outermost atom lies at a depth of 0.0 Å for O, 1.0 Å for Al and 1.2 Å for Mg", "note": "The lattice lengths are the unstrained crystal's, and the bare levels the strained film's.", "hse06_gap_eV": 7.27, "r2scan_rvv10_gap_without_spin_orbit_coupling_eV": 6.22, "spin_orbit_coupling_included": false, "bare_ionisation_energy_eV": 8.95, "bare_electron_affinity_eV": 1.68}, "fit": "1 cell of MgAl₂O₄(100) on 1 of MgGeP₂(001), with [011] along [100], in 33.0 Å² and 91 atoms; the film is strained by +0.8% and +0.8% in the plane and −0.9% along its normal", "values": {"valence_offset_eV": null, "conduction_offset_eV": null, "work_of_separation_J_per_m2": null, "shortest_distance_across_A": null, "interface_dipole_eV": null, "alignment": null}, "standard_errors": {}, "definitions": {"valence_offset_eV": "The film's valence edge less the substrate's.", "conduction_offset_eV": "The film's conduction edge less the substrate's.", "work_of_separation_J_per_m2": "The energy to part the interface into two relaxed slabs, with the film still strained.", "shortest_distance_across_A": "The shortest distance between an atom of the substrate and one of the film.", "interface_dipole_eV": "How far joining raises the film's levels against the substrate's, from where a common vacuum level puts them."}, "search": ["MgGeP₂ ends, before relaxing and in one cell of its face, in P, MgGe at 1.3 Å, P₂ at 2.6 Å (the cut goes through a plane of P₂, and leaves it partly filled, with P)", "MgAl₂O₄ ends, before relaxing and in one cell of its face, in AlO₂, Mg at 1.1 Å, Al₂O₄ at 2.1 Å (the cut goes through a plane of Al₂O₄, and leaves it partly filled, with AlO₂)"], "other_endings": [], "bonding": null, "structure": {"cell_A": [[5.746, 0.0, 0.0], [0.0, 5.746, 0.0], [0.0, 0.0, 51.2]], "symbols": "P Mg Ge P P Mg Ge P P Mg Ge P P Mg Ge P P Mg Ge P P Mg Ge P P Mg Ge P O Al O Mg O O Al Al O O Mg O O Al Al O O Mg O O Al Al O O Mg O O Al Al O O Mg O O Al Al O O Mg O O Al Al O O Mg O O Al Al O O Mg O O Al Al O O Mg O Al O", "substrate_atoms": 28, "positions_from_the_learned_potential_A": [[1.78, 5.03, 6.76], [2.58, 3.06, 8.05], [0.43, 5.41, 8.4], [1.27, 1.48, 9.54], [4.48, 4.21, 9.44], [2.94, 0.01, 10.79], [5.73, 2.87, 10.9], [4.31, 1.6, 12.2], [1.46, 4.16, 12.15], [0.0, 0.0, 13.5], [2.87, 2.87, 13.5], [4.14, 4.31, 14.82], [1.61, 1.44, 14.82], [0.0, 2.87, 16.15], [2.87, 0.0, 16.15], [1.44, 4.48, 17.47], [4.31, 1.26, 17.47], [2.87, 2.87, 18.79], [0.0, 0.0, 18.79], [1.29, 1.42, 20.1], [4.48, 4.31, 20.12], [2.81, 5.68, 21.5], [0.03, 2.87, 21.4], [4.34, 1.59, 22.68], [1.3, 4.14, 22.88], [5.66, 0.18, 24.33], [2.81, 2.72, 23.95], [1.9, 1.1, 25.24], [3.82, 1.77, 44.44], [5.15, 1.04, 43.81], [0.98, 0.42, 43.91], [2.34, 1.88, 43.29], [5.21, 3.88, 42.21], [5.02, 0.59, 42.08], [0.9, 5.1, 42.18], [3.76, 4.95, 41.86], [2.39, 0.52, 41.86], [2.31, 3.73, 42.12], [5.11, 2.28, 41.06], [3.54, 4.93, 40.06], [1.01, 5.0, 40.18], [2.23, 3.55, 40.05], [2.26, 0.69, 40.02], [0.97, 2.14, 39.96], [3.52, 2.14, 39.93], [5.18, 5.01, 39.03], [2.25, 0.86, 38.14], [2.24, 3.41, 38.14], [3.68, 2.13, 38.04], [0.81, 2.14, 38.04], [5.12, 3.41, 37.95], [5.12, 0.86, 37.95], [2.25, 5.01, 37.04], [0.65, 2.14, 36.14], [3.85, 2.13, 36.14], [5.12, 0.7, 36.04], [5.12, 3.57, 36.04], [3.85, 5.0, 35.95], [0.65, 5.01, 35.95], [2.25, 2.14, 35.05], [5.12, 3.74, 34.14], [5.12, 0.54, 34.14], [0.81, 5.01, 34.05], [3.68, 5.01, 34.05], [2.24, 0.53, 33.95], [2.25, 3.74, 33.95], [5.12, 2.14, 33.05], [3.52, 5.01, 32.15], [0.97, 5.0, 32.15], [2.25, 3.57, 32.05], [2.25, 0.7, 32.05], [0.97, 2.13, 31.95], [3.52, 2.14, 31.95], [5.12, 5.07, 31.06], [2.25, 0.87, 30.13], [2.24, 3.41, 30.15], [3.69, 2.1, 30.05], [0.82, 2.15, 30.06], [5.07, 3.42, 30.02], [5.16, 0.9, 29.92], [2.08, 5.02, 29.07], [0.7, 2.32, 28.09], [3.93, 2.1, 28.13], [5.33, 0.86, 27.82], [5.04, 3.65, 28.22], [3.46, 4.62, 27.75], [0.43, 5.02, 28.06], [2.43, 2.74, 27.03], [4.89, 0.46, 26.11], [3.4, 5.34, 26.08], [3.42, 3.76, 25.33]], "relaxed_positions_A": [[1.78, 5.03, 6.76], [2.58, 3.06, 8.05], [0.43, 5.41, 8.4], [1.27, 1.48, 9.54], [4.48, 4.21, 9.44], [2.94, 0.01, 10.79], [5.73, 2.87, 10.9], [4.31, 1.6, 12.2], [1.46, 4.16, 12.15], [0.0, 0.0, 13.5], [2.87, 2.87, 13.5], [4.14, 4.31, 14.82], [1.61, 1.44, 14.82], [0.0, 2.87, 16.15], [2.87, 0.0, 16.15], [1.44, 4.48, 17.47], [4.31, 1.26, 17.47], [2.87, 2.87, 18.79], [0.0, 0.0, 18.79], [1.3, 1.42, 20.11], [4.48, 4.3, 20.12], [2.81, 5.68, 21.5], [0.03, 2.87, 21.4], [4.33, 1.59, 22.68], [1.3, 4.14, 22.89], [5.65, 0.18, 24.33], [2.82, 2.73, 23.96], [1.9, 1.11, 25.25], [3.83, 1.78, 44.47], [5.15, 1.04, 43.84], [0.99, 0.43, 43.93], [2.34, 1.89, 43.32], [5.21, 3.89, 42.24], [5.02, 0.6, 42.1], [0.9, 5.1, 42.2], [3.76, 4.96, 41.88], [2.39, 0.53, 41.88], [2.31, 3.74, 42.14], [5.11, 2.29, 41.08], [3.54, 4.93, 40.08], [1.01, 5.0, 40.21], [2.23, 3.55, 40.08], [2.27, 0.7, 40.05], [0.97, 2.14, 39.98], [3.53, 2.15, 39.96], [5.18, 5.02, 39.06], [2.25, 0.87, 38.16], [2.25, 3.41, 38.16], [3.69, 2.14, 38.07], [0.81, 2.14, 38.07], [5.12, 3.41, 37.97], [5.13, 0.87, 37.97], [2.25, 5.01, 37.07], [0.65, 2.14, 36.17], [3.85, 2.14, 36.17], [5.12, 0.7, 36.07], [5.12, 3.58, 36.07], [3.85, 5.01, 35.97], [0.65, 5.02, 35.97], [2.25, 2.14, 35.07], [5.13, 3.74, 34.17], [5.12, 0.54, 34.17], [0.81, 5.01, 34.07], [3.69, 5.01, 34.07], [2.25, 0.54, 33.98], [2.25, 3.74, 33.98], [5.12, 2.14, 33.07], [3.52, 5.02, 32.17], [0.98, 5.01, 32.17], [2.25, 3.58, 32.07], [2.25, 0.7, 32.07], [0.98, 2.14, 31.98], [3.52, 2.14, 31.98], [5.12, 5.07, 31.08], [2.26, 0.87, 30.16], [2.24, 3.41, 30.17], [3.7, 2.1, 30.07], [0.82, 2.16, 30.08], [5.08, 3.43, 30.04], [5.16, 0.91, 29.95], [2.09, 5.03, 29.08], [0.71, 2.32, 28.12], [3.93, 2.11, 28.14], [5.33, 0.87, 27.83], [5.05, 3.66, 28.24], [3.47, 4.63, 27.77], [0.43, 5.03, 28.07], [2.44, 2.74, 27.03], [4.88, 0.48, 26.12], [3.4, 5.34, 26.09], [3.43, 3.75, 25.35]], "largest_force_eV_per_A": 0.04}, "notes_on_the_results": {"warnings": ["MgGeP₂'s bare levels, and so the dipole, are those of its partly filled plane, and may be far from a real surface's. So may the line-up, where the crystals hardly bond.", "MgAl₂O₄'s bare levels, and so the dipole, are those of its partly filled plane, and may be far from a real surface's. So may the line-up, where the crystals hardly bond.", "The joined cell has rearranged, moving an atom of O in MgAl₂O₄ by 1.3 Å, and another search could end elsewhere.", "Alone, the slab of MgGeP₂ has rearranged, moving an atom of P by 1.6 Å. Its bare levels are that slab's, and the work is measured against it.", "Alone, the slab of MgAl₂O₄ has rearranged, moving an atom of O by 2.8 Å. Its bare levels are that slab's, and the work is measured against it.", "The joined cell is the search's own, and wasn't started again from the lower bare slabs, so it may not be the lowest. A lower one would have a higher work, and could have another line-up and dipole.", "The comparison with measurements had each search's own bare slabs and joined cell, so it doesn't test a work that is found this way."], "why_null": "Values of valence_offset_eV, conduction_offset_eV, work_of_separation_J_per_m2, shortest_distance_across_A, interface_dipole_eV, alignment, bonding, bare_ionisation_energy_eV and bare_electron_affinity_eV that aren't known to be sound are left out."}, "run_times": ["structure search with the learned potential PET-MAD and D3 (91 atoms): 330 s on 16 vCPUs (AMD EPYC).", "r²SCAN+rVV10 potentials and edges of a bulk crystal in our DFT code, 2 runs (8 to 14 atoms): 4 to 5 s each on 16 vCPUs (AMD EPYC).", "HSE06 band edges of a bulk crystal in our DFT code, 2 runs (8 to 14 atoms): 10 to 11 s each on 16 vCPUs (AMD EPYC, Intel Xeon).", "r²SCAN+rVV10 relaxation of a slab in our DFT code, 3 runs (28 to 91 atoms): 34 to 191 s each on 16 vCPUs (AMD EPYC).", "r²SCAN+rVV10 single point of a slab in our DFT code, 3 runs (28 to 91 atoms): 19 to 65 s each on 16 vCPUs (AMD EPYC).", "r²SCAN+rVV10 single point of the table's slab in our DFT code (28 atoms): 12 s on 16 vCPUs (AMD EPYC).", "r²SCAN+rVV10 relaxation of the film that starts from the table's slab in our DFT code (63 atoms): 88 s on 16 vCPUs (Intel Xeon).", "r²SCAN+rVV10 single point of the film that starts from the table's slab in our DFT code (63 atoms): 25 s on 16 vCPUs (Intel Xeon).", "HSE06 band edges of MgGeP₂, at listed points and over the zone, in our DFT code (8 atoms): 14 s on 16 vCPUs (AMD EPYC).", "HSE06 band edges of MgAl₂O₄, at listed points and over the zone, in our DFT code (14 atoms): 17 s on 16 vCPUs (AMD EPYC)."]}